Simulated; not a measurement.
{"material": "I4₁/a HfGeO₄(001) on R-3m Bi₂Se₃(0001)", "family": "junctions of semiconductors and insulators", "design": {"substrate": "Bi2Se3", "film": "HfGeO4", "fit": 1}, "method": "One abrupt interface between two stoichiometric slabs in vacuum, at 0 K, with the film strained to the substrate. Indices are on the axes of each space group's standard setting. Each crystal was relaxed beforehand in r²SCAN+rVV10 in VASP. The learned potential PET-MAD ranked its faces and endings, and with D3 chose the arrangement, and but for magnetic metals and some other magnets set the film's thinning and inner displacements and each slab's far face, which DFT holds as they are. r²SCAN+rVV10 in our DFT code (PAW, 480 eV, dipole correction) relaxed up to 6 Å on each side of the interface, and the same atoms of each slab alone, for up to three pairs of endings. The values are those of the pair with the highest work of separation less the cost of its two cuts, which is the potential's less what the bare slabs gain in DFT. Band edges are those of the unstrained bulk crystals in HSE06, plus any spin–orbit shift, lined up by the atoms' potentials in each slab's middle, and followed to the interface along any field there. The spin–orbit shifts of Bi₂Se₃ are HSE06's own, on that build. They're how far the whole zone's edges move, against the mean potential, when the coupling is turned on. The spin–orbit shifts of HfGeO₄ are from r²SCAN in VASP.", "check_against_measurements": {"summary": "The valence offsets were compared with published measurements on 103 pairs, whatever face was measured, and the conduction offsets on 40, many of them derived from measured gaps. They were 0.91 and 0.93 eV off (root mean square). Half of the valence offsets were within 0.38 eV, but 19 missed by over 1 eV, and the worst by 3.9 eV. Sorted afterwards, those with a face that is said to be made neutral by a partly filled plane, or with a warning of a field, did no better than predicting no change, and those with a gap of over 6 eV were about 1.2 eV off. The work and the dipole are unchecked. About a fifth of the library was added after this comparison: most of its magnets, ordered alloys and semimetals, every crystal of over 24 atoms, and those with Pr, Nd or a noble gas.", "properties": {"valence offset": {"bar": "missed, with a mean error in a change of 0.92 eV, against a bar of 0.35 and 1.76 for predicting no change", "least_change_taken_as_resolved": "0.95 eV"}, "conduction offset": {"bar": "missed, with a mean error in a change of 0.70 eV, against a bar of 0.35 and 1.42 for predicting no change", "least_change_taken_as_resolved": "0.95 eV"}}}, "known_limit": "Our DFT code often warns that a k-mesh, which is shifted off Γ, lacks the crystal's symmetry. For 107 bulk crystals with that warning, the HSE06 gaps were within 0.1 eV of VASP's. Its effect on the slabs is untested.", "warnings": ["Nothing tests how far the two crystals would react in time, or whether this interface could be grown. Other faces, endings or oxygen contents can give very different values."], "caution": "Some of these results are doubtful; see the notes after them.", "substrate": {"formula": "Bi2Se3", "space_group": "R-3m", "lattice_lengths_A": [4.148, 4.148, 29.205], "face": "(0001)", "cells_in_the_ending": 1, "outer_planes_before_relaxing": "Se, Bi at 1.6 Å", "on_the_relaxed_bare_face": "each element's outermost atom lies at a depth of 0.0 Å for Se and 1.5 Å for Bi", "hse06_gap_eV": null, "r2scan_rvv10_gap_without_spin_orbit_coupling_eV": 0.57, "spin_orbit_coupling_included": true, "bare_ionisation_energy_eV": null, "bare_electron_affinity_eV": null}, "film": {"formula": "HfGeO4", "space_group": "I4_1/a", "lattice_lengths_A": [4.846, 4.846, 10.453], "face": "(001)", "cells_in_the_ending": 1, "outer_planes_before_relaxing": "O₂, HfGe at 0.9 Å, O₂ at 1.7 Å, O₂ at 2.6 Å", "on_the_relaxed_bare_face": "each element's outermost atom lies at a depth of 0.0 Å for O, 0.7 Å for Ge and 0.9 Å for Hf", "note": "The lattice lengths are the unstrained crystal's, and the bare levels the strained film's.", "hse06_gap_eV": 6.2, "r2scan_rvv10_gap_without_spin_orbit_coupling_eV": 5.04, "spin_orbit_coupling_included": true, "bare_ionisation_energy_eV": 8.94, "bare_electron_affinity_eV": 2.73}, "fit": "3 cells of HfGeO₄(001) on 5 of Bi₂Se₃(0001), with [110] along [10-10], in 74.5 Å² and 201 atoms; the film is strained by +4.8% and +0.9% in the plane and −2.1% along its normal", "values": {"valence_offset_eV": null, "conduction_offset_eV": null, "work_of_separation_J_per_m2": 0.32, "shortest_distance_across_A": 3.07, "interface_dipole_eV": 0.17, "alignment": null}, "standard_errors": {}, "definitions": {"valence_offset_eV": "The film's valence edge less the substrate's.", "conduction_offset_eV": "The film's conduction edge less the substrate's.", "work_of_separation_J_per_m2": "The energy to part the interface into two relaxed slabs, with the film still strained.", "shortest_distance_across_A": "The shortest distance between an atom of the substrate and one of the film.", "interface_dipole_eV": "How far joining raises the film's levels against the substrate's, from where a common vacuum level puts them."}, "search": ["the learned potential PET-MAD, with D3's dispersion, relaxed 32 placings, and has a work of separation of 0.29 J/m² for this one", "Bi₂Se₃ ends, before relaxing and in one cell of its face, in Se, Bi at 1.6 Å", "HfGeO₄ ends, before relaxing and in one cell of its face, in O₂, HfGe at 0.9 Å, O₂ at 1.7 Å, O₂ at 2.6 Å"], "other_endings": [], "bonding": "shortest distance across 3.07 Å (O–Se, the film's atom first); contacts within 1.17 times their covalent radii and 0.7 Å of both atoms' shortest: none", "structure": {"cell_A": [[0.0, 7.184, 0.0], [-10.369, -3.592, 0.0], [0.0, 0.0, 60.48]], "symbols": "Se Bi Se Bi Se Se Bi Se Bi Se Se Bi Se Bi Se Se Bi Se Bi Se Se Bi Se Bi Se Se Bi Se Bi Se Se Bi Se Bi Se Se Bi Se Bi Se Se Bi Se Bi Se Se Bi Se Bi Se Se Bi Se Bi Se Se Bi Se Bi Se Se Bi Se Bi Se Se Bi Se Bi Se Se Bi Se Bi Se O O Hf Ge O O O O Hf Ge O O O O Hf Ge O O O O Hf Ge O O O O Hf Ge O O O O Hf Ge O O O O Hf Ge O O O O Hf Ge O O O O Hf Ge O O O O Hf Ge O O O O Hf Ge O O O O Hf Ge O O O O Hf Ge O O O O Hf Ge O O O O Hf Ge O O O O Hf Ge O O O O Hf Ge O O O O Hf Ge O O O O Hf Ge O O O O Hf Ge O O O O Hf Ge O O", "substrate_atoms": 75, "positions_from_the_learned_potential_A": [[-6.21, 3.6, 7.27], [-6.22, 1.2, 8.81], [-8.29, 2.4, 10.75], [-8.3, 0.0, 12.67], [-6.22, 1.2, 14.23], [-8.3, 2.39, 16.97], [-8.3, 0.0, 18.53], [-6.22, 1.2, 20.47], [-8.3, 2.39, 22.4], [-8.3, 0.0, 23.96], [-6.22, 1.2, 26.71], [-8.3, 2.39, 28.27], [-8.29, 0.02, 30.17], [-6.24, 1.17, 32.11], [-8.34, 2.39, 33.59], [-2.07, 3.6, 7.27], [-2.07, 1.2, 8.81], [-4.14, 2.4, 10.75], [-4.15, 0.0, 12.67], [-2.07, 1.2, 14.23], [-4.15, 2.39, 16.97], [-4.15, 0.0, 18.53], [-2.07, 1.2, 20.47], [-4.15, 2.39, 22.4], [-4.15, 0.0, 23.96], [-2.07, 1.2, 26.71], [-4.15, 2.39, 28.27], [-4.15, 0.01, 30.19], [-2.09, 1.18, 32.11], [-4.13, 2.39, 33.63], [-4.14, 0.01, 7.27], [-4.14, 4.8, 8.81], [-6.22, -1.19, 10.75], [-6.22, 3.59, 12.67], [-4.15, 4.79, 14.23], [-6.22, -1.2, 16.97], [-6.22, 3.59, 18.53], [-4.15, 4.79, 20.47], [-6.22, -1.2, 22.4], [-6.22, 3.59, 23.96], [-4.15, 4.79, 26.71], [-6.22, -1.2, 28.27], [-6.21, 3.55, 30.16], [-4.15, 4.77, 32.13], [-6.24, -1.25, 33.66], [-8.29, 0.01, 7.27], [-8.29, -2.39, 8.81], [-10.36, -1.19, 10.75], [-0.0, 0.0, 12.67], [-8.3, -2.39, 14.23], [-0.0, 2.39, 16.97], [-0.0, 0.0, 18.53], [-8.3, -2.39, 20.47], [-0.0, 2.39, 22.4], [-10.37, -3.59, 23.96], [-8.3, -2.39, 26.71], [-0.0, 2.39, 28.27], [-0.01, 0.0, 30.14], [-8.31, -2.41, 32.1], [-10.31, -1.18, 33.62], [-10.36, -3.59, 7.27], [-10.36, 1.2, 8.81], [-2.07, 5.99, 10.75], [-2.07, 3.59, 12.67], [-10.37, 1.2, 14.23], [-2.07, 5.99, 16.97], [-2.07, 3.59, 18.53], [-0.0, 4.79, 20.47], [-2.07, 5.99, 22.4], [-2.07, 3.59, 23.96], [-0.0, 4.79, 26.71], [-2.07, 5.99, 28.27], [-2.09, 3.58, 30.15], [-0.01, 4.77, 32.09], [-2.11, 5.99, 33.65], [-9.82, -1.1, 53.21], [-9.52, 2.24, 53.21], [-9.67, -3.02, 52.28], [-9.67, 0.57, 52.56], [-1.24, 0.27, 51.62], [-7.73, 4.47, 51.62], [-9.47, 2.75, 50.6], [-9.88, -1.61, 50.61], [-1.03, 5.96, 49.83], [-7.94, 2.37, 49.76], [-7.6, 3.96, 48.98], [-1.38, 0.78, 48.98], [-10.02, 2.59, 48.1], [-9.33, -1.44, 48.1], [-9.67, 0.57, 47.23], [-9.67, -3.02, 47.3], [-8.18, 3.8, 46.39], [-0.8, 0.94, 46.39], [-9.44, -0.85, 45.54], [-9.9, 2.0, 45.54], [-7.94, 2.37, 44.7], [-1.03, 5.96, 44.63], [-0.69, 0.35, 43.83], [-8.29, -2.8, 43.83], [-10.02, -1.0, 42.98], [-9.33, 2.15, 42.98], [-9.67, -3.02, 42.11], [-9.67, 0.57, 42.18], [-1.26, 0.19, 41.29], [-7.72, -2.64, 41.29], [-9.46, 2.75, 40.38], [-9.88, -1.6, 40.38], [-1.03, 5.96, 39.58], [-7.94, 2.37, 39.52], [-7.6, 3.97, 38.77], [-1.37, 0.77, 38.77], [-9.93, 2.57, 37.73], [-9.42, -1.43, 37.75], [-9.68, 0.56, 37.11], [-9.68, -3.02, 36.88], [-8.05, 4.05, 36.14], [-0.93, 0.71, 36.14], [-6.36, 2.49, 53.21], [-6.07, -1.35, 53.21], [-6.21, 0.57, 52.28], [-6.21, 4.16, 52.56], [-8.15, 0.27, 51.62], [-4.28, 0.87, 51.62], [-6.01, -0.84, 50.6], [-6.42, 1.98, 50.61], [-7.94, -1.22, 49.83], [-4.49, -1.22, 49.76], [-4.14, 0.36, 48.98], [-8.29, 0.78, 48.98], [-6.56, -1.0, 48.1], [-5.87, 2.15, 48.1], [-6.21, 4.17, 47.23], [-6.21, 0.57, 47.3], [-4.72, 0.2, 46.39], [-7.71, 0.94, 46.39], [-5.98, 2.74, 45.54], [-6.45, -1.59, 45.54], [-4.49, -1.22, 44.7], [-7.94, -1.22, 44.63], [-7.6, 0.35, 43.83], [-4.83, 0.79, 43.83], [-6.56, 2.59, 42.98], [-5.87, -1.44, 42.98], [-6.21, 0.57, 42.11], [-6.21, 4.16, 42.18], [-8.17, 0.19, 41.29], [-4.26, 0.96, 41.29], [-6.0, -0.84, 40.38], [-6.42, 1.99, 40.37], [-7.94, -1.22, 39.58], [-4.49, -1.22, 39.52], [-4.15, 0.38, 38.77], [-8.29, 0.77, 38.77], [-6.48, -1.01, 37.75], [-5.96, 2.17, 37.72], [-6.22, 4.18, 37.11], [-6.22, 0.57, 36.87], [-4.6, 0.42, 36.14], [-7.84, 0.7, 36.14], [-2.91, 6.08, 53.21], [-2.61, 2.24, 53.21], [-2.76, 4.16, 52.28], [-2.76, 0.57, 52.56], [-4.69, 3.86, 51.62], [-0.82, 4.47, 51.62], [-2.55, 2.75, 50.6], [-2.96, 5.58, 50.61], [-4.49, 2.37, 49.83], [-1.03, 2.37, 49.76], [-0.69, 3.96, 48.98], [-4.83, 4.37, 48.98], [-3.1, 2.59, 48.1], [-2.41, 5.74, 48.1], [-2.76, 0.57, 47.23], [-2.76, 4.16, 47.3], [-1.26, 3.8, 46.39], [-4.25, 4.54, 46.39], [-2.52, -0.85, 45.54], [-2.99, 2.0, 45.54], [-1.03, 2.37, 44.7], [-4.49, 2.37, 44.63], [-4.14, 3.95, 43.83], [-1.37, 4.38, 43.83], [-3.1, -1.0, 42.98], [-2.41, 2.15, 42.98], [-2.76, 4.17, 42.11], [-2.76, 0.57, 42.18], [-4.71, 3.78, 41.29], [-0.8, 4.55, 41.29], [-2.55, 2.75, 40.37], [-2.97, 5.58, 40.38], [-4.49, 2.37, 39.57], [-1.03, 2.37, 39.52], [-0.69, 3.97, 38.77], [-4.83, 4.36, 38.77], [-3.03, 2.57, 37.73], [-2.5, 5.75, 37.74], [-2.76, 0.56, 37.11], [-2.76, 4.17, 36.87], [-1.15, 4.02, 36.14], [-4.38, 4.33, 36.14]], "relaxed_positions_A": [[-6.21, 3.6, 7.27], [-6.22, 1.2, 8.81], [-8.29, 2.4, 10.75], [-8.3, 0.0, 12.67], [-6.22, 1.2, 14.23], [-8.3, 2.39, 16.97], [-8.3, 0.0, 18.53], [-6.22, 1.2, 20.47], [-8.3, 2.39, 22.4], [-8.3, 0.0, 23.96], [-6.22, 1.2, 26.71], [-8.3, 2.39, 28.27], [-8.29, 0.02, 30.2], [-6.22, 1.17, 32.12], [-8.33, 2.39, 33.62], [-2.07, 3.6, 7.27], [-2.07, 1.2, 8.81], [-4.14, 2.4, 10.75], [-4.15, 0.0, 12.67], [-2.07, 1.2, 14.23], [-4.15, 2.39, 16.97], [-4.15, 0.0, 18.53], [-2.07, 1.2, 20.47], [-4.15, 2.39, 22.4], [-4.15, 0.0, 23.96], [-2.07, 1.2, 26.71], [-4.15, 2.39, 28.27], [-4.14, 0.01, 30.22], [-2.08, 1.19, 32.12], [-4.13, 2.38, 33.67], [-4.14, 0.01, 7.27], [-4.14, 4.8, 8.81], [-6.22, -1.19, 10.75], [-6.22, 3.59, 12.67], [-4.15, 4.79, 14.23], [-6.22, -1.2, 16.97], [-6.22, 3.59, 18.53], [-4.15, 4.79, 20.47], [-6.22, -1.2, 22.4], [-6.22, 3.59, 23.96], [-4.15, 4.79, 26.71], [-6.22, -1.2, 28.27], [-6.21, 3.56, 30.2], [-4.14, 4.78, 32.17], [-6.24, -1.24, 33.7], [-8.29, 0.01, 7.27], [-8.29, -2.39, 8.81], [-10.36, -1.19, 10.75], [0.0, 0.0, 12.67], [-8.3, -2.39, 14.23], [0.0, 2.39, 16.97], [0.0, 0.0, 18.53], [-8.3, -2.39, 20.47], [0.0, 2.39, 22.4], [-10.37, -3.59, 23.96], [-8.3, -2.39, 26.71], [0.0, 2.39, 28.27], [-0.01, 0.01, 30.18], [-8.3, -2.4, 32.12], [-10.31, -1.17, 33.66], [-10.36, -3.59, 7.27], [-10.36, 1.2, 8.81], [-2.07, 5.99, 10.75], [-2.07, 3.59, 12.67], [-10.37, 1.2, 14.23], [-2.07, 5.99, 16.97], [-2.07, 3.59, 18.53], [0.0, 4.79, 20.47], [-2.07, 5.99, 22.4], [-2.07, 3.59, 23.96], [0.0, 4.79, 26.71], [-2.07, 5.99, 28.27], [-2.09, 3.59, 30.19], [0.0, 4.78, 32.09], [-2.09, 6.0, 33.69], [-9.82, -1.1, 53.22], [-9.53, 2.25, 53.22], [-9.67, -3.02, 52.3], [-9.67, 0.57, 52.58], [-1.24, 0.27, 51.64], [-7.74, 4.47, 51.64], [-9.47, 2.75, 50.62], [-9.88, -1.61, 50.62], [-1.03, 5.96, 49.85], [-7.95, 2.37, 49.78], [-7.6, 3.96, 49.0], [-1.38, 0.78, 49.0], [-10.02, 2.59, 48.11], [-9.33, -1.44, 48.11], [-9.67, 0.58, 47.25], [-9.67, -3.02, 47.31], [-8.18, 3.8, 46.41], [-0.8, 0.95, 46.41], [-9.44, -0.85, 45.55], [-9.91, 2.0, 45.55], [-7.94, 2.37, 44.72], [-1.03, 5.96, 44.65], [-0.69, 0.36, 43.85], [-8.29, -2.8, 43.85], [-10.02, -1.0, 43.0], [-9.33, 2.15, 43.0], [-9.67, -3.02, 42.13], [-9.67, 0.58, 42.2], [-1.26, 0.19, 41.32], [-7.72, -2.63, 41.32], [-9.46, 2.75, 40.4], [-9.89, -1.6, 40.41], [-1.03, 5.96, 39.58], [-7.95, 2.37, 39.53], [-7.59, 3.98, 38.8], [-1.38, 0.77, 38.8], [-9.92, 2.58, 37.76], [-9.43, -1.43, 37.78], [-9.67, 0.57, 37.11], [-9.67, -3.01, 36.89], [-8.05, 4.06, 36.18], [-0.92, 0.71, 36.18], [-6.37, 2.49, 53.22], [-6.07, -1.35, 53.22], [-6.22, 0.57, 52.3], [-6.22, 4.16, 52.58], [-8.15, 0.27, 51.64], [-4.28, 0.88, 51.64], [-6.01, -0.84, 50.62], [-6.42, 1.99, 50.62], [-7.95, -1.22, 49.85], [-4.49, -1.22, 49.78], [-4.14, 0.37, 49.0], [-8.29, 0.78, 49.0], [-6.56, -1.0, 48.11], [-5.87, 2.15, 48.11], [-6.22, 4.17, 47.25], [-6.22, 0.58, 47.31], [-4.72, 0.21, 46.41], [-7.71, 0.95, 46.41], [-5.98, 2.74, 45.55], [-6.45, -1.59, 45.55], [-4.49, -1.22, 44.72], [-7.94, -1.22, 44.65], [-7.6, 0.36, 43.85], [-4.83, 0.79, 43.85], [-6.56, 2.59, 43.0], [-5.87, -1.44, 43.0], [-6.22, 0.58, 42.13], [-6.22, 4.17, 42.2], [-8.17, 0.19, 41.32], [-4.26, 0.96, 41.32], [-6.0, -0.85, 40.41], [-6.43, 1.99, 40.4], [-7.94, -1.22, 39.59], [-4.49, -1.22, 39.53], [-4.14, 0.38, 38.8], [-8.3, 0.77, 38.8], [-6.47, -1.01, 37.79], [-5.96, 2.17, 37.75], [-6.21, 4.19, 37.11], [-6.22, 0.57, 36.89], [-4.6, 0.41, 36.18], [-7.84, 0.7, 36.18], [-2.91, 6.08, 53.22], [-2.61, 2.25, 53.22], [-2.76, 4.16, 52.3], [-2.76, 0.57, 52.58], [-4.7, 3.86, 51.64], [-0.83, 4.47, 51.64], [-2.56, 2.75, 50.62], [-2.97, 5.58, 50.62], [-4.49, 2.37, 49.85], [-1.03, 2.37, 49.78], [-0.69, 3.96, 49.0], [-4.84, 4.38, 49.0], [-3.11, 2.59, 48.11], [-2.42, 5.74, 48.11], [-2.76, 0.58, 47.25], [-2.76, 4.17, 47.31], [-1.27, 3.8, 46.41], [-4.25, 4.54, 46.41], [-2.53, -0.85, 45.55], [-3.0, 2.0, 45.55], [-1.03, 2.37, 44.72], [-4.49, 2.37, 44.65], [-4.15, 3.95, 43.85], [-1.38, 4.39, 43.85], [-3.11, -1.0, 43.0], [-2.42, 2.15, 43.0], [-2.76, 4.17, 42.13], [-2.76, 0.58, 42.2], [-4.71, 3.78, 41.32], [-0.81, 4.55, 41.32], [-2.55, 2.75, 40.4], [-2.97, 5.59, 40.4], [-4.49, 2.37, 39.58], [-1.03, 2.37, 39.53], [-0.68, 3.97, 38.8], [-4.84, 4.36, 38.8], [-3.02, 2.58, 37.76], [-2.5, 5.76, 37.78], [-2.76, 0.57, 37.11], [-2.76, 4.17, 36.89], [-1.14, 4.02, 36.18], [-4.38, 4.34, 36.18]], "largest_force_eV_per_A": 0.05}, "notes_on_the_results": {"warnings": ["Over the whole zone, and with spin–orbit coupling, HSE06 leaves Bi₂Se₃ next to no gap, so it has no band edges to line up.", "In the slab of HfGeO₄, the elements' potentials have shifted from the bulk's by amounts that differ by 0.37 eV, and their mean places its edges.", "The comparison with measurements had no search of the whole zone, and took every spin–orbit shift from r²SCAN, so it doesn't test how the edges of HfGeO₄ are found here."], "why_null": "Values of hse06_gap_eV, bare_ionisation_energy_eV, bare_electron_affinity_eV, valence_offset_eV, conduction_offset_eV and alignment that aren't known to be sound are left out."}, "run_times": ["structure search with the learned potential PET-MAD and D3 (201 atoms): 492 s on 16 vCPUs (AMD EPYC).", "r²SCAN+rVV10 potentials and edges of a bulk crystal in our DFT code, 2 runs (5 to 12 atoms): 6 to 10 s each on 16 vCPUs (AMD EPYC, Intel Xeon).", "HSE06 band edges of a bulk crystal in our DFT code, 2 runs (5 to 12 atoms): 9 to 11 s each on 16 vCPUs (AMD EPYC).", "r²SCAN+rVV10 relaxation of a slab in our DFT code, 3 runs (75 to 201 atoms): 70 to 1,750 s each on 16 vCPUs (AMD EPYC, Intel Xeon).", "r²SCAN+rVV10 single point of a slab in our DFT code, 3 runs (75 to 201 atoms): 30 to 711 s each on 16 vCPUs (AMD EPYC, Intel Xeon).", "HSE06 band edges of Bi₂Se₃, at listed points and over the zone, in our DFT code (5 atoms): 15 s on 16 vCPUs (AMD EPYC).", "HSE06 band edges of Bi₂Se₃ over the zone, without and with spin–orbit coupling, each started from r²SCAN, in our DFT code (5 atoms): 351 s on 16 vCPUs (Intel Xeon).", "HSE06 band edges of HfGeO₄, at listed points and over the zone, in our DFT code (12 atoms): 15 s on 16 vCPUs (AMD EPYC)."]}